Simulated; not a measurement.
{"series": "Adsorption of ZnEt2 on β-Ga₂O₃(010)", "what_changes": "how the surface is ended", "about": "These values are gathered from the members' own records, and the series may have further members that aren't given here. A pair of members is compared in the methods that have both. The methods disagree on it if two put it in opposite orders, each by more than any stated margin, and it's otherwise too close to tell if one is within that margin. Signs are counted likewise. A percentage is null where the mean size is within the margin. Agreement between methods doesn't show that they're right.", "quantities": [{"quantity": "adsorption energy, in eV", "methods_and_checks": ["Plane-wave PAW DFT, with one adsorbate in a periodic slab's cell. A learned potential proposed the poses, r²SCAN+rVV10 relaxed the best, and the other functionals took its lowest structure, which they relaxed again on metals and left as it was elsewhere, so another form may be lower in them. Each value is for the lowest structure found in which the adsorbate stays whole, counted from the clean slab and the free adsorbate, and is negative for binding. A member that reacted in every start, or in effect in its lowest structure, is missing. Reactions weren't searched for and no barrier was calculated, so a member with no remark on a lower product may be only metastable too. Members can also differ in their cell, as each one's coverage shows, and unlike surfaces in their slab's thickness and in how fully they're ended."], "members": [{"member": "bare β-Ga₂O₃(010)", "note": "0.7 per nm²; Zn bonded to the surface's Ga at 2.40 Å; counted from a metastable form of the clean slab; the search also met a lower product of a reaction, at -3.35 eV in r²SCAN+rVV10; its class is unchecked against measurements", "r²SCAN+rVV10": -2.46, "rev-vdW-DF2": -1.78, "RPBE-D3": -1.53, "HSE06-D3": -2.42, "ωB97M-V": -2.37}, {"member": "fluorinated β-Ga₂O₃(010), with 2.9 terminal F and 8.7 bridging F per nm²", "note": "0.7 per nm²; C bonded to the surface's Ga at 2.02 Å, with 1 Ga–F bond of the slab opened; counted from a metastable form of the clean slab; the search also met a lower product of a reaction, at -2.75 eV in r²SCAN+rVV10; its class is unchecked against measurements", "r²SCAN+rVV10": -1.94, "rev-vdW-DF2": -1.36, "RPBE-D3": -1.1, "HSE06-D3": -1.77, "ωB97M-V": -1.8}, {"member": "hydroxylated β-Ga₂O₃(010), with 5.8 terminal OH and 5.8 bridging OH per nm²", "note": "0.7 per nm²; Zn partly bonded to the surface's O at 2.40 Å; counted from a metastable form of the clean slab; its class is unchecked against measurements", "r²SCAN+rVV10": -1.01, "rev-vdW-DF2": -0.71, "RPBE-D3": -0.89, "HSE06-D3": -0.92, "ωB97M-V": -1.0}], "agreement": {"margin": 0.05, "all methods": {"on_each_member's_sign": {"agree": 3, "disagree": 0}, "on_each_pair's_order": {"agree": 3, "disagree": 0}}, "rev-vdW-DF2 against r²SCAN+rVV10": {"on_each_member's_sign": {"agree": 3, "disagree": 0}, "on_each_pair's_order": {"agree": 3, "disagree": 0}, "mean_difference": 0.52, "mean_absolute_difference_as_percent_of_the_mean_size": 28.8, "mean_absolute_difference_in_changes_between_members_as_percent_of_their_mean_size": 26.2}, "RPBE-D3 against r²SCAN+rVV10": {"on_each_member's_sign": {"agree": 3, "disagree": 0}, "on_each_pair's_order": {"agree": 3, "disagree": 0}, "mean_difference": 0.63, "mean_absolute_difference_as_percent_of_the_mean_size": 34.9, "mean_absolute_difference_in_changes_between_members_as_percent_of_their_mean_size": 55.9}, "HSE06-D3 against r²SCAN+rVV10": {"on_each_member's_sign": {"agree": 3, "disagree": 0}, "on_each_pair's_order": {"agree": 3, "disagree": 0}, "mean_difference": 0.1, "mean_absolute_difference_as_percent_of_the_mean_size": 5.5, "mean_absolute_difference_in_changes_between_members_as_percent_of_their_mean_size": 9.0}, "ωB97M-V against r²SCAN+rVV10": {"on_each_member's_sign": {"agree": 3, "disagree": 0}, "on_each_pair's_order": {"agree": 3, "disagree": 0}, "mean_difference": 0.08, "mean_absolute_difference_as_percent_of_the_mean_size": 4.4, "mean_absolute_difference_in_changes_between_members_as_percent_of_their_mean_size": 9.0}}}]}